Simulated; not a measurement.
{"series": "Wet etching by HF₂⁻, with 3 further water molecules: MO(OH)₂–NHMO(OH)₂", "what_changes": "the element M", "about": "These values are gathered from the members' own records, and the series may have further members that aren't given here. A pair of members is compared in the methods that have both. The methods disagree on it if two put it in opposite orders, each by more than any stated margin, and it's otherwise too close to tell if one is within that margin. Signs are counted likewise. A percentage is null where the mean size is within the margin. Agreement between methods doesn't show that they're right.", "quantities": [{"quantity": "the free-energy barrier at 25 °C, in kJ/mol, as the largest rise from the separate reactants, their complex or an intermediate", "methods_and_checks": ["Each cluster is a free molecule, whose name gives the bond that breaks after a dash, or as atoms 1 and 2 of its SMILES, and one step's rate isn't a film's etch rate. The functionals' values are def2-TZVPD single points by PySCF 2.15.1, in SMD water unless another continuum is named, on B3LYP-D4's structures, which a learned potential proposed, and with B3LYP-D4's vibrations. Any CCSD(T) is Psi4 1.11's DLPNO, with MP2's correction to the basis limit and ωB97M-V's solvation. The separate reactants are the cluster alone, and the etchant with its waters, each at 1 mol/L but for water, which is pure. Every method's barrier is along the path whose top is the lowest found by ωB97M-V, though it may start from a minimum beside that path, and every method's highest free energy is on that same path, which needn't be the lowest by the other methods. These calculations missed their check against measurements. ωB97M-V's barriers are 13 kJ/mol (17%) off on average for molecules in water, and order 49 of 53 clearly different pairs rightly, but its differences are about as far off as the measured ones are large. Against films' etch rates it's 27 kJ/mol (30%) off for Si, Ge and their compounds, and 44 (54%) too low for metals' oxides. It orders only 24 of 35 clear pairs of films rightly, and wrongly makes nitride faster than silica in dilute HF, and Ge slower than Si in H₂O₂.", "A metal starts with at most four neighbours here, fewer than it has in many solids, and so may react far more easily than its film. Its levels include its uptake of water, which is taken to be fast, so they aren't like for like with a nonmetal's. It can take up only the case's own few waters, which it shares with any second metal, so it may still have too few."], "members": [{"member": "NbO(OH)₂–NHNbO(OH)₂", "note": "Binding first. Its record lists a doubt.", "ωB97M-V": 34.6, "PBE0-D3(BJ)": 27.9, "r²SCAN-D4": 29.9, "LC-ωPBE-D3(BJ)": 37.3, "ωB97M-V in C-PCM": 35.6}, {"member": "TaO(OH)₂–NHTaO(OH)₂", "note": "Binding first.", "ωB97M-V": 45.9, "PBE0-D3(BJ)": 43.1, "r²SCAN-D4": 42.7, "LC-ωPBE-D3(BJ)": 52.0, "ωB97M-V in C-PCM": 50.9}], "agreement": {"margin": 4.0, "all methods": {"on_each_member's_sign": {"agree": 2, "disagree": 0}, "on_each_pair's_order": {"agree": 1, "disagree": 0}}, "PBE0-D3(BJ) against ωB97M-V": {"on_each_member's_sign": {"agree": 2, "disagree": 0}, "on_each_pair's_order": {"agree": 1, "disagree": 0}, "mean_difference": -4.75, "mean_absolute_difference_as_percent_of_the_mean_size": 11.8, "mean_absolute_difference_in_changes_between_members_as_percent_of_their_mean_size": 34.5}, "r²SCAN-D4 against ωB97M-V": {"on_each_member's_sign": {"agree": 2, "disagree": 0}, "on_each_pair's_order": {"agree": 1, "disagree": 0}, "mean_difference": -3.95, "mean_absolute_difference_as_percent_of_the_mean_size": 9.8, "mean_absolute_difference_in_changes_between_members_as_percent_of_their_mean_size": 13.3}, "LC-ωPBE-D3(BJ) against ωB97M-V": {"on_each_member's_sign": {"agree": 2, "disagree": 0}, "on_each_pair's_order": {"agree": 1, "disagree": 0}, "mean_difference": 4.4, "mean_absolute_difference_as_percent_of_the_mean_size": 10.9, "mean_absolute_difference_in_changes_between_members_as_percent_of_their_mean_size": 30.1}, "ωB97M-V in C-PCM against ωB97M-V": {"on_each_member's_sign": {"agree": 2, "disagree": 0}, "on_each_pair's_order": {"agree": 1, "disagree": 0}, "mean_difference": 3.0, "mean_absolute_difference_as_percent_of_the_mean_size": 7.5, "mean_absolute_difference_in_changes_between_members_as_percent_of_their_mean_size": 35.4}}}, {"quantity": "the path's highest free energy above the separate reactants at 25 °C, in kJ/mol", "methods_and_checks": ["Each cluster is a free molecule, whose name gives the bond that breaks after a dash, or as atoms 1 and 2 of its SMILES, and one step's rate isn't a film's etch rate. The functionals' values are def2-TZVPD single points by PySCF 2.15.1, in SMD water unless another continuum is named, on B3LYP-D4's structures, which a learned potential proposed, and with B3LYP-D4's vibrations. Any CCSD(T) is Psi4 1.11's DLPNO, with MP2's correction to the basis limit and ωB97M-V's solvation. The separate reactants are the cluster alone, and the etchant with its waters, each at 1 mol/L but for water, which is pure. Every method's barrier is along the path whose top is the lowest found by ωB97M-V, though it may start from a minimum beside that path, and every method's highest free energy is on that same path, which needn't be the lowest by the other methods. These calculations missed their check against measurements. ωB97M-V's barriers are 13 kJ/mol (17%) off on average for molecules in water, and order 49 of 53 clearly different pairs rightly, but its differences are about as far off as the measured ones are large. Against films' etch rates it's 27 kJ/mol (30%) off for Si, Ge and their compounds, and 44 (54%) too low for metals' oxides. It orders only 24 of 35 clear pairs of films rightly, and wrongly makes nitride faster than silica in dilute HF, and Ge slower than Si in H₂O₂.", "A metal starts with at most four neighbours here, fewer than it has in many solids, and so may react far more easily than its film. Its levels include its uptake of water, which is taken to be fast, so they aren't like for like with a nonmetal's. It can take up only the case's own few waters, which it shares with any second metal, so it may still have too few."], "members": [{"member": "NbO(OH)₂–NHNbO(OH)₂", "ωB97M-V": -50.4, "PBE0-D3(BJ)": -30.9, "r²SCAN-D4": -57.0, "LC-ωPBE-D3(BJ)": -52.3, "ωB97M-V in C-PCM": -83.4}, {"member": "TaO(OH)₂–NHTaO(OH)₂", "ωB97M-V": -86.6, "PBE0-D3(BJ)": -69.1, "r²SCAN-D4": -95.4, "LC-ωPBE-D3(BJ)": -93.5, "ωB97M-V in C-PCM": -130.8}], "agreement": {"margin": 4.0, "all methods": {"on_each_member's_sign": {"agree": 2, "disagree": 0}, "on_each_pair's_order": {"agree": 1, "disagree": 0}}, "PBE0-D3(BJ) against ωB97M-V": {"on_each_member's_sign": {"agree": 2, "disagree": 0}, "on_each_pair's_order": {"agree": 1, "disagree": 0}, "mean_difference": 18.5, "mean_absolute_difference_as_percent_of_the_mean_size": 27.0, "mean_absolute_difference_in_changes_between_members_as_percent_of_their_mean_size": 5.5}, "r²SCAN-D4 against ωB97M-V": {"on_each_member's_sign": {"agree": 2, "disagree": 0}, "on_each_pair's_order": {"agree": 1, "disagree": 0}, "mean_difference": -7.7, "mean_absolute_difference_as_percent_of_the_mean_size": 11.2, "mean_absolute_difference_in_changes_between_members_as_percent_of_their_mean_size": 6.1}, "LC-ωPBE-D3(BJ) against ωB97M-V": {"on_each_member's_sign": {"agree": 2, "disagree": 0}, "on_each_pair's_order": {"agree": 1, "disagree": 0}, "mean_difference": -4.4, "mean_absolute_difference_as_percent_of_the_mean_size": 6.4, "mean_absolute_difference_in_changes_between_members_as_percent_of_their_mean_size": 13.8}, "ωB97M-V in C-PCM against ωB97M-V": {"on_each_member's_sign": {"agree": 2, "disagree": 0}, "on_each_pair's_order": {"agree": 1, "disagree": 0}, "mean_difference": -38.6, "mean_absolute_difference_as_percent_of_the_mean_size": 56.4, "mean_absolute_difference_in_changes_between_members_as_percent_of_their_mean_size": 30.9}}}]}